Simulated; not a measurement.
{"material": "Pnma Ca₂Sn(100) on Cmc2₁ Ge₂ON₂(010)", "family": "junctions of semiconductors and insulators", "design": {"substrate": "Ge2ON2", "film": "Ca2Sn", "fit": 1}, "method": "One abrupt interface between two stoichiometric slabs in vacuum, at 0 K, with the film strained to the substrate. Indices are on the axes of each space group's standard setting. Each crystal was relaxed beforehand in r²SCAN+rVV10 in VASP. The learned potential PET-MAD ranked its faces and endings, and with D3 chose the arrangement, and but for magnetic metals and some other magnets set the film's thinning and inner displacements and each slab's far face, which DFT holds as they are. r²SCAN+rVV10 in our DFT code (PAW, 480 eV, dipole correction) relaxed up to 6 Å on each side of the interface, and the same atoms of each slab alone, for up to three pairs of endings. The values are those of the pair with the highest work of separation less the cost of its two cuts, which is the potential's less what the bare slabs gain in DFT. Band edges are those of the unstrained bulk crystals in HSE06, plus any spin–orbit shift, lined up by the atoms' potentials in each slab's middle, and followed to the interface along any field there. The spin–orbit shifts of Ge₂ON₂ and Ca₂Sn are from r²SCAN in VASP. For Ca₂Sn, VASP's first run ended with a residual of over 0.02 in its density, so the shifts are a second's, which left the kinetic energy's density unmixed.", "check_against_measurements": {"summary": "The valence offsets were compared with published measurements on 103 pairs, whatever face was measured, and the conduction offsets on 40, many of them derived from measured gaps. They were 0.91 and 0.93 eV off (root mean square). Half of the valence offsets were within 0.38 eV, but 19 missed by over 1 eV, and the worst by 3.9 eV. Sorted afterwards, those with a face that is said to be made neutral by a partly filled plane, or with a warning of a field, did no better than predicting no change, and those with a gap of over 6 eV were about 1.2 eV off. The work and the dipole are unchecked. About a fifth of the library was added after this comparison: most of its magnets, ordered alloys and semimetals, every crystal of over 24 atoms, and those with Pr, Nd or a noble gas.", "properties": {"valence offset": {"bar": "missed, with a mean error in a change of 0.92 eV, against a bar of 0.35 and 1.76 for predicting no change", "least_change_taken_as_resolved": "0.95 eV"}, "conduction offset": {"bar": "missed, with a mean error in a change of 0.70 eV, against a bar of 0.35 and 1.42 for predicting no change", "least_change_taken_as_resolved": "0.95 eV"}}}, "warnings": ["Nothing tests how far the two crystals would react in time, or whether this interface could be grown. Other faces, endings or oxygen contents can give very different values."], "caution": "Some of these results are doubtful; see the notes after them.", "substrate": {"formula": "Ge2ON2", "space_group": "Cmc2_1", "lattice_lengths_A": [9.301, 5.747, 5.109], "face": "(010)", "cells_in_the_ending": 1, "outer_planes_before_relaxing": "Ge₂N₂, O₂ at 0.7 Å, Ge₂N₂ at 1.3 Å, Ge₂N₂ at 2.9 Å", "on_the_relaxed_bare_face": "each element's outermost atom lies at a depth of 0.0 Å for O, 0.0 Å for N and 0.4 Å for Ge", "hse06_gap_eV": 4.45, "r2scan_rvv10_gap_without_spin_orbit_coupling_eV": 3.38, "spin_orbit_coupling_included": true, "bare_ionisation_energy_eV": 8.0, "bare_electron_affinity_eV": 3.56}, "film": {"formula": "Ca2Sn", "space_group": "Pnma", "lattice_lengths_A": [7.907, 5.04, 9.531], "face": "(100)", "cells_in_the_ending": 1, "outer_planes_before_relaxing": "Ca, Ca at 1.1 Å, Sn₂ at 1.8 Å, Ca at 2.5 Å", "on_the_relaxed_bare_face": "each element's outermost atom lies at a depth of 0.0 Å for Ca and 1.1 Å for Sn", "note": "The lattice lengths are the unstrained crystal's, and the bare levels the strained film's.", "hse06_gap_eV": 0.38, "r2scan_rvv10_gap_without_spin_orbit_coupling_eV": 0.31, "spin_orbit_coupling_included": true, "bare_ionisation_energy_eV": 2.35, "bare_electron_affinity_eV": 1.97}, "fit": "1 cell of Ca₂Sn(100) on 1 of Ge₂ON₂(010), with [010] along [001], in 47.5 Å² and 106 atoms; the film is strained by +1.4% and −2.4% in the plane and +0.1% along its normal", "values": {"valence_offset_eV": 4.35, "conduction_offset_eV": 0.28, "work_of_separation_J_per_m2": 2.85, "shortest_distance_across_A": 2.26, "interface_dipole_eV": -1.3, "alignment": "staggered (type II), with the lower conduction edge in Ge₂ON₂ and the higher valence edge in Ca₂Sn"}, "standard_errors": {"valence_offset_eV": 0.2, "conduction_offset_eV": 0.2, "interface_dipole_eV": 0.2}, "definitions": {"valence_offset_eV": "The film's valence edge less the substrate's.", "conduction_offset_eV": "The film's conduction edge less the substrate's.", "work_of_separation_J_per_m2": "The energy to part the interface into two relaxed slabs, with the film still strained.", "shortest_distance_across_A": "The shortest distance between an atom of the substrate and one of the film.", "interface_dipole_eV": "How far joining raises the film's levels against the substrate's, from where a common vacuum level puts them.", "standard_errors": "Rough allowances for tied endings, a field in a slab, charge in r²SCAN's bands or a semimetal's gap on the k-mesh. They aren't statistical, and leave out the method's own error."}, "search": ["the learned potential PET-MAD, with D3's dispersion, relaxed 32 placings of 2 pairs of endings, and has a work of separation of 2.91 J/m² for this one", "Ge₂ON₂ ends, before relaxing and in one cell of its face, in Ge₂N₂, O₂ at 0.7 Å, Ge₂N₂ at 1.3 Å, Ge₂N₂ at 2.9 Å", "Ca₂Sn ends, before relaxing and in one cell of its face, in Ca, Ca at 1.1 Å, Sn₂ at 1.8 Å, Ca at 2.5 Å"], "other_endings": ["in the same DFT with Ge₂ON₂ ending in O, Ge₂N₂ at 0.6 Å, Ge₂N₂ at 2.2 Å, O₂ at 2.9 Å (the cut goes through a plane of O₂, and leaves it partly filled, with O), which ranks 0.09 J/m² behind: valence offset +3.24 eV, conduction offset −0.84 eV, dipole −2.15 eV and work of separation 2.92 J/m², with a bare ionisation energy of 7.74 eV for Ge₂ON₂ and Ca–O nearest across (its joined cell's furthest atom, of Ca, moved 3.51 Å; less sure, for a rearranged joined cell and the start of a reaction or of mixing)"], "bonding": "shortest distance across 2.26 Å (Ca–O, the film's atom first); contacts within 1.17 times their covalent radii and 0.7 Å of both atoms' shortest: Ca–O 8.4 per nm² at 2.26–2.66 Å, Ca–N 8.4 per nm² at 2.35–2.88 Å, Sn–N 2.1 per nm² at 2.45 Å, Sn–Ge 4.2 per nm² at 2.66–3.02 Å, Ca–Ge 2.1 per nm² at 2.96 Å", "structure": {"cell_A": [[5.109, 0.0, 0.0], [0.0, 9.301, 0.0], [0.0, 0.0, 56.0]], "symbols": "N N Ge Ge O O Ge Ge N N N N Ge Ge O O Ge Ge N N N N Ge Ge O O Ge Ge N N N N Ge Ge O O Ge Ge N N N N Ge Ge O O Ge Ge N N N N Ge Ge O O Ge Ge N N N N Ge Ge O O Ge Ge N N Ca Ca Sn Sn Ca Ca Ca Ca Sn Sn Ca Ca Ca Ca Sn Sn Ca Ca Ca Ca Sn Sn Ca Ca Ca Ca Sn Sn Ca Ca Ca Ca Sn Sn Ca Ca", "substrate_atoms": 70, "positions_from_the_learned_potential_A": [[3.27, 6.45, 7.0], [3.27, 2.85, 7.0], [4.92, 6.18, 7.35], [4.92, 3.13, 7.35], [0.58, 4.65, 6.93], [2.81, 0.0, 7.71], [2.59, 7.62, 8.19], [2.59, 1.68, 8.19], [0.81, 7.23, 8.41], [0.8, 2.07, 8.41], [3.32, 1.87, 9.9], [3.32, 7.43, 9.9], [0.01, 1.63, 10.03], [0.01, 7.68, 10.03], [0.5, 0.0, 10.46], [2.97, 4.65, 10.57], [2.57, 3.02, 11.11], [2.57, 6.28, 11.11], [0.78, 2.73, 11.26], [0.78, 6.57, 11.27], [3.33, 6.56, 12.75], [3.33, 2.74, 12.75], [0.02, 6.27, 12.9], [0.02, 3.03, 12.9], [0.46, 4.65, 13.42], [3.02, 0.0, 13.46], [2.57, 7.68, 13.98], [2.57, 1.62, 13.98], [0.78, 7.39, 14.13], [0.78, 1.91, 14.13], [3.33, 1.91, 15.62], [3.33, 7.39, 15.62], [0.02, 1.62, 15.77], [0.02, 7.68, 15.77], [0.46, 0.0, 16.3], [3.02, 4.65, 16.33], [2.57, 3.03, 16.86], [2.57, 6.27, 16.86], [0.78, 2.74, 17.0], [0.78, 6.56, 17.0], [3.33, 6.56, 18.5], [3.33, 2.74, 18.5], [0.02, 6.27, 18.65], [0.02, 3.03, 18.65], [0.46, 4.65, 19.17], [3.02, 0.0, 19.21], [2.57, 7.68, 19.73], [2.57, 1.62, 19.73], [0.78, 7.39, 19.88], [0.78, 1.91, 19.88], [3.33, 1.92, 21.38], [3.33, 7.36, 21.37], [0.01, 1.64, 21.5], [0.01, 7.64, 21.48], [0.3, 9.29, 22.2], [3.08, 4.64, 22.43], [2.59, 2.96, 22.69], [2.58, 6.31, 22.67], [0.79, 2.73, 22.78], [0.77, 6.49, 22.67], [3.39, 6.88, 24.23], [3.4, 2.4, 24.25], [0.01, 6.31, 24.32], [0.01, 2.97, 24.42], [0.27, 4.65, 24.96], [2.96, 9.25, 25.92], [2.53, 7.4, 25.9], [2.61, 1.94, 25.98], [0.74, 7.33, 25.59], [0.76, 1.89, 25.67], [2.99, 2.68, 49.07], [2.99, 6.43, 48.58], [0.44, 4.52, 47.96], [3.0, 9.24, 47.44], [0.44, 1.51, 46.8], [0.45, 7.32, 45.9], [3.0, 3.88, 45.46], [3.0, 0.28, 44.31], [0.44, 1.94, 43.64], [3.0, 6.59, 43.6], [0.44, 4.94, 42.9], [0.44, 8.52, 41.81], [3.0, 2.71, 41.48], [2.99, 6.29, 40.39], [0.44, 4.64, 39.68], [3.0, 9.29, 39.65], [0.44, 1.63, 38.94], [0.44, 7.36, 37.85], [3.0, 3.87, 37.52], [3.0, 0.29, 36.43], [0.44, 1.94, 35.73], [3.0, 6.59, 35.69], [0.44, 4.94, 34.98], [0.44, 8.52, 33.9], [3.0, 2.71, 33.56], [2.99, 6.29, 32.48], [0.44, 4.64, 31.77], [3.0, 9.29, 31.74], [0.45, 1.64, 31.05], [0.46, 7.5, 30.09], [2.98, 3.72, 29.6], [3.01, 0.2, 28.29], [0.38, 2.12, 27.98], [3.03, 6.49, 28.37], [0.48, 5.3, 27.17], [4.87, 9.27, 24.64]], "relaxed_positions_A": [[3.27, 6.45, 7.0], [3.27, 2.85, 7.0], [4.92, 6.18, 7.35], [4.92, 3.13, 7.35], [0.58, 4.65, 6.93], [2.81, 0.0, 7.71], [2.59, 7.62, 8.19], [2.59, 1.68, 8.19], [0.81, 7.23, 8.41], [0.8, 2.07, 8.41], [3.32, 1.87, 9.9], [3.32, 7.43, 9.9], [0.01, 1.63, 10.03], [0.01, 7.68, 10.03], [0.5, 0.0, 10.46], [2.97, 4.65, 10.57], [2.57, 3.02, 11.11], [2.57, 6.28, 11.11], [0.78, 2.73, 11.26], [0.78, 6.57, 11.27], [3.33, 6.56, 12.75], [3.33, 2.74, 12.75], [0.02, 6.27, 12.9], [0.02, 3.03, 12.9], [0.46, 4.65, 13.42], [3.02, 0.0, 13.46], [2.57, 7.68, 13.98], [2.57, 1.62, 13.98], [0.78, 7.39, 14.13], [0.78, 1.91, 14.13], [3.33, 1.91, 15.62], [3.33, 7.39, 15.62], [0.02, 1.62, 15.77], [0.02, 7.68, 15.77], [0.46, 0.0, 16.3], [3.02, 4.65, 16.33], [2.57, 3.03, 16.86], [2.57, 6.27, 16.86], [0.78, 2.74, 17.0], [0.78, 6.56, 17.0], [3.33, 6.56, 18.5], [3.33, 2.74, 18.5], [0.02, 6.27, 18.65], [0.02, 3.03, 18.65], [0.46, 4.65, 19.17], [3.02, 0.0, 19.21], [2.57, 7.68, 19.73], [2.57, 1.62, 19.73], [0.78, 7.39, 19.88], [0.78, 1.91, 19.88], [3.34, 1.94, 21.36], [3.33, 7.36, 21.36], [0.01, 1.66, 21.53], [0.0, 7.65, 21.5], [0.31, 9.29, 22.18], [3.06, 4.65, 22.34], [2.6, 2.98, 22.69], [2.58, 6.31, 22.68], [0.79, 2.73, 22.78], [0.77, 6.5, 22.68], [3.39, 6.88, 24.22], [3.4, 2.42, 24.24], [0.01, 6.31, 24.34], [0.02, 2.96, 24.45], [0.29, 4.65, 24.96], [2.96, 9.19, 25.98], [2.54, 7.38, 25.95], [2.6, 2.0, 26.02], [0.74, 7.3, 25.63], [0.75, 1.91, 25.71], [3.02, 2.55, 49.19], [3.02, 6.29, 48.7], [0.47, 4.38, 48.08], [3.03, 9.1, 47.56], [0.47, 1.37, 46.92], [0.47, 7.18, 46.02], [3.03, 3.74, 45.58], [3.03, 0.14, 44.43], [0.47, 1.8, 43.76], [3.02, 6.45, 43.72], [0.47, 4.81, 43.02], [0.47, 8.38, 41.93], [3.02, 2.57, 41.6], [3.02, 6.15, 40.51], [0.47, 4.5, 39.8], [3.02, 9.15, 39.77], [0.47, 1.49, 39.06], [0.47, 7.22, 37.97], [3.02, 3.73, 37.64], [3.03, 0.15, 36.55], [0.47, 1.8, 35.85], [3.02, 6.45, 35.81], [0.47, 4.81, 35.1], [0.47, 8.38, 34.02], [3.02, 2.57, 33.68], [3.02, 6.15, 32.6], [0.47, 4.5, 31.89], [3.02, 9.15, 31.86], [0.47, 1.5, 31.14], [0.48, 7.37, 30.21], [3.01, 3.68, 29.65], [3.06, 0.25, 28.36], [0.45, 2.19, 28.13], [3.05, 6.5, 28.41], [0.48, 5.29, 27.19], [4.88, 9.27, 24.79]], "largest_force_eV_per_A": 0.057}, "notes_on_the_results": {"warnings": ["The slab of Ge₂ON₂ carries a field, by which its levels are put 0.21 eV lower at the interface than in its middle. The values are less sure for that.", "In r²SCAN's narrower gaps the two crystals' bands overlap, so charge that passes between them may make the offsets too small.", "The joined cell has rearranged, moving an atom of Ca in Ca₂Sn by 1.7 Å, and another search could end elsewhere.", "The crystals have begun to react or mix, and the values include that. These atoms have lost at least half of their shortest bonds to their own crystal, and are bonded to the other: 1 Ca of Ca₂Sn (from Sn to O)."]}, "run_times": ["structure search with the learned potential PET-MAD and D3 (106 atoms): 490 s on 16 vCPUs (AMD EPYC).", "r²SCAN+rVV10 potentials and edges of a bulk crystal in our DFT code, 2 runs (10 to 12 atoms): 5 to 7 s each on 16 vCPUs (AMD EPYC).", "HSE06 band edges of a bulk crystal in our DFT code, 2 runs (10 to 12 atoms): 13 to 33 s each on 16 vCPUs (AMD EPYC).", "r²SCAN+rVV10 relaxation of a slab in our DFT code, 5 runs (36 to 106 atoms): 37 to 590 s each on 16 vCPUs (Intel Xeon).", "r²SCAN+rVV10 single point of a slab in our DFT code, 5 runs (36 to 106 atoms): 31 to 137 s each on 16 vCPUs (Intel Xeon).", "HSE06 band edges of Ge₂ON₂, at listed points and over the zone, in our DFT code (10 atoms): 13 s on 16 vCPUs (AMD EPYC).", "HSE06 band edges of Ca₂Sn, at listed points and over the zone, in our DFT code (12 atoms): 15 s on 16 vCPUs (AMD EPYC)."]}